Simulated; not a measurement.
{"property": "nucleation of a metal on a surface: a small cluster, flat against heaped", "metal": "Al", "atoms": 2, "substrate": "TiN(111), with a full layer of NH in the places of the next N", "series": ["Al clusters on TiN(111), with a full layer of NH in the places of the next N, by the number of atoms", "Clusters of 2 atoms on TiN(111), with a full layer of NH in the places of the next N, by the metal", "Clusters of 2 Al atoms, by the substrate"], "slab": "The slab was cut from the bulk crystal, with 7 atomic layers, of which 4 are Ti. The lowest 3 are held at the bulk's places. A held layer of O covers its back. Its cell has 120 atoms. The full, ordered layer is an idealised ending.", "method": "Plane-wave PAW DFT, with a dipole correction, a 3×3 k-mesh and 0.15 eV of Gaussian smearing, from which the energies are extrapolated to none. r²SCAN+rVV10 (cutoff 570 eV) chose the structures. RPBE (510 eV) and PBEsol (510 eV) relaxed those again wherever they give a value, with no wider search. All are on r²SCAN+rVV10's lattice. In the DFT code each final energy had a search for lower electronic states with collinear spins, which doesn't try every magnetic order. There is no spin–orbit, zero-point or thermal term, and no vibrations were calculated. The free atom is in each method's lowest state, which needn't be the real atom's.", "search": "The learned potentials PET-MAD-S v1.6.0 and PET-OMat-S v1.0.0 (with D3) and a third one relaxed 406 random, grown and altered starts, some of them as deep as the lone adatom, and any that split or came within 4.3 Å of its periodic image was dropped. r²SCAN+rVV10 at 450 eV on a 2×2 k-mesh shifted off Γ began to relax 14 of their low structures, and went on with 7, of which 3 had the full settings. A potential also chose some of the relaxations' steps, but every structure here ends on DFT's own forces (at most 0.06 eV/Å, or 0.08 in the other relaxed methods).", "definitions": "A cluster is heaped if an atom sits on top of others, or stands over 1.2 Å above one and clearly further from the slab, so an upright one counts. Any other is called flat, and can be tilted, puckered or even three-dimensional. Either may be a saddle. One under which a bond of the slab has parted counts apart, as reacted. Reactions, alloying and defects weren't searched for. But for their difference, the energies are of the lower of flat and heaped, and a positive binding is a gain.", "known_errors": "This method missed our own marks against measurements. In r²SCAN+rVV10, dimers' binding on metals had a median error of 47% (0.09 eV; always guessing the measured median gives 34%), too strong in 6 of 14, with the right sign in 10 of 11 changes over 0.1 eV. Lone atoms' binding, nearly all on metals, had a median error of 26% (0.53 eV; always guessing the measured median gives 15%), too strong in 21 of 26, with the right sign in 48 of 62 changes over 0.1 eV. Whether the flat cluster of six is the lower gave the observed wetting in 50 of 59 pairs, and wrongly said 'wets' in 9 and 'does not wet' in 0, while guessing that metals alone are wetted gets 50. No nitride, silica or passivated face was among these. A search of twice the effort from another seed, on 25 random pairs of this sort, ended over 0.1 eV lower for 8 of 129 structures and as much higher for 1 (by at most 1.2 eV, or 11% of that one's binding against free atoms). It found 6 forms that the first hadn't, and missed 3. With a denser mesh (and a metal one layer thicker) or a wider sheet, the binding per atom of 12 clusters of four against free atoms moved by at most 0.09 eV (2%). Heaped less flat moved by at most 0.11 eV (10% of its mean size), but for one case whose new search missed the lowest heap, by 2.0 eV.", "doubts": ["Some of these results are doubtful; see the notes after them."], "energies_eV": {"heaped less flat, for the whole cluster (positive if flat is lower)": {"r²SCAN+rVV10": 1.45, "RPBE": 0.99, "PBEsol": 1.68}, "binding per atom, against lone adatoms": {"r²SCAN+rVV10": -0.16, "RPBE": -0.13, "PBEsol": -0.12}, "binding of the last atom, against a lone adatom": {"r²SCAN+rVV10": -0.32, "RPBE": -0.25, "PBEsol": -0.25}, "energy per atom over the bulk metal": {"r²SCAN+rVV10": 0.34, "RPBE": 0.45, "PBEsol": 0.17}, "binding per atom, against free atoms": {"r²SCAN+rVV10": 3.4, "RPBE": 2.7, "PBEsol": 3.64}}, "agreement_on_the_sign": {"heaped less flat, for the whole cluster (positive if flat is lower)": "all 3 methods agree", "binding per atom, against lone adatoms": "all 3 methods agree"}, "structures_in_r²SCAN+rVV10": {"surface_cell_ang": [[10.35, 0.0], [-5.17, 8.96]], "flat": {"shape": "a line", "raised_atoms": 0, "distances_between_neighbours_ang": [2.95], "each_atom's_nearest_in_the_slab_ang": ["N 1.92, N 1.95, N 1.99", "N 1.92, N 1.95, N 1.99"], "heights_over_the_clean_slab's_highest_atom_but_H_ang": [1.23, 1.23], "largest_move_of_a_slab_atom_but_H_ang": 0.23, "bader_charge_e": 3.02, "atoms'_Hirshfeld_moments_muB": [0.3, 0.3], "moment_of_the_cell_muB": 0.7, "work_function_eV": 3.54, "binding_within_the_cluster_lifted_off_and_frozen_eV": 1.56, "binding_of_that_frozen_cluster_to_the_slab_eV": 5.23, "distance_to_its_periodic_image_ang": 7.9, "atoms_from_its_middle_ang": ["Al -1.28 0.74 0.00", "Al 1.28 -0.74 0.00"], "nearest_slab_atoms_ang": ["N -0.49 2.12 -1.08", "N 2.08 0.64 -1.08", "N -2.92 0.70 -1.05", "N 2.07 -2.17 -1.05", "N -0.44 -0.77 -1.00", "H -0.06 2.72 -0.37", "H 2.38 1.31 -0.37", "H -0.90 -1.56 -0.53", "H 2.40 -2.83 -0.34", "H -3.65 0.66 -0.34", "Ti -2.20 2.24 -2.31", "Ti 3.04 -0.78 -2.31", "Ti 0.43 0.75 -2.38", "Ti 0.42 -2.33 -2.36", "Ti -2.23 -0.80 -2.36", "H -3.02 3.65 -0.19", "H 4.67 -0.79 -0.19"]}, "heaped": {"shape": "a line", "raised_atoms": 1, "distances_between_neighbours_ang": [2.72], "each_atom's_nearest_in_the_slab_ang": ["H 3.75", "N 1.91, N 1.91, N 1.91"], "heights_over_the_clean_slab's_highest_atom_but_H_ang": [3.83, 1.11], "largest_move_of_a_slab_atom_but_H_ang": 0.16, "atoms'_Hirshfeld_moments_muB": [0.1, 0.0], "moment_of_the_cell_muB": 0.1, "work_function_eV": 3.25, "binding_within_the_cluster_lifted_off_and_frozen_eV": 1.63, "binding_of_that_frozen_cluster_to_the_slab_eV": 3.71, "distance_to_its_periodic_image_ang": 10.3, "atoms_from_its_middle_ang": ["Al 0.03 0.00 1.36", "Al -0.03 0.00 -1.36"], "nearest_slab_atoms_ang": ["N 0.79 1.42 -2.33", "N 0.79 -1.43 -2.33", "N -1.67 -0.01 -2.33", "H -2.38 -0.01 -1.60", "H 1.15 -2.04 -1.59", "H 1.15 2.03 -1.59", "Ti 1.76 0.00 -3.58", "Ti -0.92 1.54 -3.58", "Ti -0.92 -1.55 -3.58", "N -0.03 -0.01 -4.74"]}}, "lone_adatom": {"binding_against_the_free_atom_eV": {"r²SCAN+rVV10": 3.56, "RPBE": 2.83, "PBEsol": 3.77}, "in_r²SCAN+rVV10": {"each_atom's_nearest_in_the_slab_ang": ["N 1.90, N 1.90, N 1.90"], "heights_over_the_clean_slab's_highest_atom_but_H_ang": [1.1], "largest_move_of_a_slab_atom_but_H_ang": 0.17, "bader_charge_e": 1.67, "atoms'_Hirshfeld_moments_muB": [0.6], "moment_of_the_cell_muB": 0.7, "work_function_eV": 2.88}}, "free_atom's_unpaired_electrons": {"r²SCAN+rVV10": 1.0, "RPBE": 1.0, "PBEsol": 1.0}, "bulk_metal_cohesive_energy_eV": {"r²SCAN+rVV10": 3.74, "RPBE": 3.16, "PBEsol": 3.81}, "clean_slab_in_r²SCAN+rVV10": {"work_function_eV": 2.51}, "notes_on_the_results": {"doubts": ["The lone adatom is only metastable. A separate search found one that stretches or opens a bond of the surface, and is more strongly bound by 1.20 eV in r²SCAN+rVV10 (25% of its binding) and 1.12 eV in RPBE (28% of its binding)."]}, "run_times": ["relaxations with a learned potential, and not DFT, 6 runs (121 to 122 atoms): 1 to 12 s each on one shared H100.", "search for a cluster's structures on the learned potential PET-MAD-S v1.6.0, 2 runs (121 to 122 atoms): 326 to 1,073 s each on 8 vCPUs (AMD EPYC, Intel Xeon).", "search for a cluster's structures on the learned potential PET-OMat-S v1.0.0, 2 runs (121 to 122 atoms): 262 to 652 s each on 8 vCPUs (AMD EPYC).", "r²SCAN+rVV10 points of a first look at a cluster, in the DFT code, 6 runs (121 to 122 atoms): 109 to 168 s each on 8 vCPUs (AMD EPYC 9755).", "r²SCAN+rVV10 points of a first look at a cluster (first steps chosen on PET-MAD-S v1.6.0, corrected to them), in the DFT code, 8 runs (121 to 122 atoms): 133 to 214 s each on 8 vCPUs (AMD EPYC 9755, Intel Xeon).", "r²SCAN+rVV10 points of a first look at a cluster (first steps chosen on PET-OMat-S v1.0.0, corrected to them), in the DFT code, 4 runs (121 to 122 atoms): 133 to 178 s each on 8 vCPUs (AMD EPYC 9755, Intel Xeon).", "r²SCAN+rVV10 points that relax a cluster, with the search for lower states (first steps chosen on PET-MAD-S v1.6.0, corrected to them), in the DFT code, 3 runs (121 to 122 atoms): 2,488 to 3,656 s each on 32 vCPUs (AMD EPYC, AMD EPYC 9755).", "r²SCAN+rVV10 points that relax a cluster, with the search for lower states, in the DFT code, 3 runs (121 to 122 atoms): 539 to 5,783 s each on 32 vCPUs (AMD EPYC 9755, Intel Xeon).", "search for a cluster's structures at the lone adatom's depth, on the learned potential PET-MAD-S v1.6.0, 2 runs (122 atoms): 73 to 82 s each on 16 vCPUs (AMD EPYC).", "search for a cluster's structures at the lone adatom's depth, on the learned potential PET-OMat-S v1.0.0, 2 runs (122 atoms): 64 s each on 16 vCPUs (AMD EPYC).", "RPBE points that relax a cluster, with the search for lower states (first steps chosen on PET-MAD-S v1.6.0, corrected to them), in the DFT code, 2 runs (121 to 122 atoms): 969 to 1,271 s each on 32 vCPUs (AMD EPYC 9755).", "PBEsol points that relax a cluster, with the search for lower states (first steps chosen on PET-MAD-S v1.6.0, corrected to them), in the DFT code, 2 runs (121 to 122 atoms): 743 to 745 s each on 32 vCPUs (AMD EPYC 9755, Intel Xeon).", "r²SCAN+rVV10 single points of a cluster lifted off its slab, with the search for lower states, in the DFT code, 2 runs (2 atoms): 172 to 265 s each on 8 vCPUs (AMD EPYC 9755).", "RPBE points that relax a cluster, with the search for lower states, in the DFT code, 2 runs (121 to 122 atoms): 383 to 523 s each on 32 vCPUs (Intel Xeon).", "PBEsol points that relax a cluster, with the search for lower states, in the DFT code, 2 runs (121 to 122 atoms): 537 to 721 s each on 32 vCPUs (AMD EPYC, AMD EPYC 9755).", "r²SCAN+rVV10 relaxation of a clean slab (120 atoms): 692 s on 16 vCPUs (AMD EPYC).", "test of whether clusters break a slab's bonds, on the learned potential PET-MAD-S v1.6.0 (124 atoms): 135 s on 4 vCPUs (Intel Xeon).", "test of whether clusters break a slab's bonds, on the learned potential PET-OMat-S v1.0.0 (124 atoms): 166 s on 4 vCPUs (Intel Xeon).", "drawing of a cluster's random starts, 14 runs (121 to 126 atoms): 3 to 6 s each on 4 vCPUs (AMD EPYC, Intel Xeon).", "RPBE relaxation of a clean slab, 2 runs (120 atoms): 38 to 334 s each on 16 vCPUs (AMD EPYC).", "PBEsol relaxation of a clean slab, 2 runs (120 atoms): 32 to 488 s each on 16 vCPUs (AMD EPYC).", "r²SCAN+rVV10 points of a first look at a cluster, in the DFT code, 2 runs (121 atoms): 142 to 276 s each on 16 vCPUs (Intel Xeon).", "r²SCAN+rVV10 points of a first look at a cluster (first steps chosen on PET-MAD-S v1.6.0, corrected to them), in the DFT code, 2 runs (121 atoms): 125 to 300 s each on 16 vCPUs (AMD EPYC, Intel Xeon).", "r²SCAN+rVV10 points of a first look at a cluster (first steps chosen on PET-OMat-S v1.0.0, corrected to them), in the DFT code, 2 runs (121 atoms): 120 to 205 s each on 16 vCPUs (AMD EPYC, Intel Xeon).", "r²SCAN+rVV10 single point of a clean slab, with the search for lower states, in the DFT code (120 atoms): 628 s on 16 vCPUs (AMD EPYC).", "r²SCAN+rVV10 states of a free atom in the DFT code (1 atoms): 332 s on 8 vCPUs (AMD EPYC).", "r²SCAN+rVV10 relaxation of a bulk metal in the DFT code (1 atoms): 8 s on 8 vCPUs (AMD EPYC).", "RPBE single point of a clean slab, with the search for lower states, in the DFT code (120 atoms): 284 s on 16 vCPUs (AMD EPYC).", "RPBE states of a free atom in the DFT code (1 atoms): 42 s on 8 vCPUs (AMD EPYC).", "RPBE relaxation of a bulk metal in the DFT code (1 atoms): 9 s on 8 vCPUs (AMD EPYC).", "PBEsol single point of a clean slab, with the search for lower states, in the DFT code (120 atoms): 279 s on 16 vCPUs (AMD EPYC).", "PBEsol states of a free atom in the DFT code (1 atoms): 78 s on 8 vCPUs (AMD EPYC).", "PBEsol relaxation of a bulk metal in the DFT code (1 atoms): 6 s on 8 vCPUs (AMD EPYC)."]}